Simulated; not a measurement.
{"material": "Fd-3m LaRh₂(100) on R-3m Bi₂Te₃(0001)", "family": "metals on semiconductors and insulators", "design": {"substrate": "Bi2Te3", "film": "LaRh2", "fit": 1}, "method": "One abrupt interface between two stoichiometric slabs in vacuum, at 0 K, with the film strained to the substrate. Indices are on the axes of each space group's standard setting. Each crystal was relaxed beforehand in r²SCAN+rVV10 in VASP. The learned potential PET-MAD ranked its faces and endings, and with D3 chose the arrangement, and but for magnetic metals and some other magnets set the film's thinning and inner displacements and each slab's far face, which DFT holds as they are. r²SCAN+rVV10 in our DFT code (PAW, 480 eV, dipole correction) relaxed up to 6 Å on each side of the interface, and the same atoms of each slab alone, for up to three pairs of endings. The values are those of the pair with the highest work of separation less the cost of its two cuts, which is the potential's less what the bare slabs gain in DFT. Band edges are those of the unstrained bulk crystals in HSE06, plus any spin–orbit shift, lined up by the atoms' potentials in each slab's middle, and followed to the interface along any field there. The spin–orbit shifts of Bi₂Te₃ are HSE06's own, on that build. They're how far the whole zone's edges move, against the mean potential, when the coupling is turned on.", "check_against_measurements": {"summary": "The barriers were compared with published measurements on 249 pairs, whatever face was measured and with a pair's two barriers related by its measured gap, and were 0.45 eV off for electrons and 0.53 for holes (root mean square), with the largest misses on wide gaps. Their differences between two substrates under one metal beat predicting none, though for electrons only narrowly without the gaps of over 5 eV, but those between two metals on one substrate didn't: they were 0.44 eV off against 0.38, though 70% of those measured at 0.2 eV or more had the right sign. The works were compared with those of 62 pairs, mostly from liquid drops on ceramics or glass and then raised by 28% (the median by which the solid metals' calculated surface energies exceed their liquids' measured surface tensions), and were 0.76 J/m² too high on average, most of all on nitrides, SiC and diamond, and their differences were worse than predicting none (1.04 against 0.54 J/m²). The dipole is unchecked. Where two metals' barriers were calculated to differ by 0.65 eV or more, the measured difference was typically a third of that, so a ranking of metals is the calculation's, and may not hold in real contacts. The 25 electron barriers that were calculated at 0.6 eV or less, with 1.5 eV or more for holes, were 0.5 eV too low on average. About a fifth of the library was added after this comparison: most of its magnets, ordered alloys and semimetals, every crystal of over 24 atoms, and those with Pr, Nd or a noble gas. Eleven electron barriers with those metals, seven of them Cr's, were then 0.77 eV off, or 0.43 without Cr on BN, which was 2.2 eV too low. Three more were stopped unfinished.", "properties": {"electron barrier": {"bar": "missed, with an error in a change of substrate of 0.63 eV, against a bar of 0.40 and 1.31 for predicting no change", "least_change_taken_as_resolved": "0.65 eV"}, "hole barrier": {"bar": "missed, with an error in a change of substrate of 0.80 eV, against a bar of 0.40 and 1.71 for predicting no change", "least_change_taken_as_resolved": "0.8 eV"}}, "failed": {"a barrier's change between two metals on one substrate": "an error of 0.44 eV, against a bar of 0.40 and 0.38 for predicting no change", "work of separation": "an error in a change of 1.04 J/m², against a bar of 0.45 and 0.54 for predicting no change"}}, "known_limit": "Against measurements of liquid metals on crystals with a gap, this method's works of separation did worse than predicting no change. They are those of ideal, clean faces, and can be many times the measured ones, above all on diamond, SiC and nitrides. Our DFT code often warns that a k-mesh, which is shifted off Γ, lacks the crystal's symmetry. For 107 bulk crystals with that warning, the HSE06 gaps were within 0.1 eV of VASP's. Its effect on the slabs is untested.", "warnings": ["Nothing tests how far the two crystals would react in time, or whether this interface could be grown. Other faces, endings or oxygen contents can give very different values."], "caution": "Some of these results are doubtful; see the notes after them.", "substrate": {"formula": "Bi2Te3", "space_group": "R-3m", "lattice_lengths_A": [4.393, 4.393, 31.582], "face": "(0001)", "cells_in_the_ending": 1, "outer_planes_before_relaxing": "Te, Bi at 1.7 Å", "on_the_relaxed_bare_face": "each element's outermost atom lies at a depth of 0.0 Å for Te and 1.7 Å for Bi", "hse06_gap_eV": 0.08, "r2scan_rvv10_gap_without_spin_orbit_coupling_eV": 0.72, "spin_orbit_coupling_included": true, "bare_ionisation_energy_eV": 5.29, "bare_electron_affinity_eV": 5.21}, "film": {"formula": "LaRh2", "space_group": "Fd-3m", "lattice_lengths_A": [7.628, 7.628, 7.628], "face": "(100)", "cells_in_the_ending": 1, "outer_planes_before_relaxing": "Rh, La at 1.0 Å, Rh₂ at 1.9 Å, La at 2.9 Å (the cut goes through a plane of Rh₂, and leaves it partly filled, with Rh)", "on_the_relaxed_bare_face": "each element's outermost atom lies at a depth of 0.0 Å for Rh and 0.2 Å for La", "note": "The lattice lengths are the unstrained crystal's, and the bare levels the strained film's.", "bare_work_function_eV": 3.21}, "fit": "3 cells of LaRh₂(100) on 5 of Bi₂Te₃(0001), with [001] along [10-10], in 83.6 Å² and 138 atoms; the film is strained by −0.2% and −4.0% in the plane and +2.9% along its normal", "values": {"electron_barrier_eV": null, "hole_barrier_eV": null, "work_of_separation_J_per_m2": 1.95, "shortest_distance_across_A": 2.54, "interface_dipole_eV": null}, "standard_errors": {"electron_barrier_eV": null, "hole_barrier_eV": null, "interface_dipole_eV": null}, "definitions": {"electron_barrier_eV": "The substrate's conduction edge less the Fermi level.", "hole_barrier_eV": "The Fermi level less the substrate's valence edge.", "work_of_separation_J_per_m2": "The energy to part the interface into two relaxed slabs, with the film still strained.", "shortest_distance_across_A": "The shortest distance between an atom of the substrate and one of the film.", "interface_dipole_eV": "How far joining raises the film's levels against the substrate's, from where a common vacuum level puts them.", "standard_errors": "Rough allowances for tied endings, a field in a slab, charge in r²SCAN's bands or a semimetal's gap on the k-mesh. They aren't statistical, and leave out the method's own error."}, "search": ["the learned potential PET-MAD, with D3's dispersion, relaxed 32 placings of 3 pairs of endings, and has a work of separation of 2.09 J/m² for this one", "Bi₂Te₃ ends, before relaxing and in one cell of its face, in Te, Bi at 1.7 Å", "LaRh₂ ends, before relaxing and in one cell of its face, in Rh, La at 1.0 Å, Rh₂ at 1.9 Å, La at 2.9 Å (the cut goes through a plane of Rh₂, and leaves it partly filled, with Rh)"], "other_endings": null, "bonding": "shortest distance across 2.54 Å (Rh–Te, the film's atom first); contacts within 1.17 times their covalent radii and 0.7 Å of both atoms' shortest: Rh–Te 17.9 per nm² at 2.54–3.23 Å, Rh–Bi 2.4 per nm² at 2.84–2.88 Å, La–Te 3.6 per nm² at 3.17–3.23 Å, La–Bi 2.4 per nm² at 3.66–3.86 Å", "structure": {"cell_A": [[0.0, 7.609, 0.0], [-10.983, -3.805, 0.0], [0.0, 0.0, 57.6]], "symbols": "Te Bi Te Bi Te Te Bi Te Bi Te Te Bi Te Bi Te Te Bi Te Bi Te Te Bi Te Bi Te Te Bi Te Bi Te Te Bi Te Bi Te Te Bi Te Bi Te Te Bi Te Bi Te Te Bi Te Bi Te Te Bi Te Bi Te Te Bi Te Bi Te Te Bi Te Bi Te Te Bi Te Bi Te Te Bi Te Bi Te Rh La Rh Rh La Rh Rh La Rh Rh La Rh Rh La Rh Rh La Rh Rh La Rh Rh La Rh Rh La Rh Rh La Rh Rh La Rh Rh La Rh Rh La Rh Rh La Rh Rh La Rh Rh La Rh Rh La Rh Rh La Rh Rh La Rh Rh La Rh Rh La Rh", "substrate_atoms": 75, "positions_from_the_learned_potential_A": [[-8.78, 0.0, 7.06], [-6.58, 1.27, 8.76], [-8.78, 2.54, 10.83], [-8.79, 0.0, 12.86], [-6.59, 1.27, 14.58], [-8.79, 2.54, 17.59], [-6.59, 3.8, 19.31], [-6.59, 1.27, 21.35], [-8.79, 2.54, 23.39], [-6.59, 3.8, 25.11], [-6.59, 1.27, 28.12], [-8.79, 2.54, 29.84], [-8.8, -0.01, 31.72], [-6.98, 0.75, 34.33], [-7.96, 2.95, 37.1], [-4.39, 0.0, 7.06], [-2.19, 1.27, 8.76], [-4.39, 2.54, 10.83], [-4.39, 0.0, 12.86], [-2.2, 1.27, 14.58], [-4.39, 2.54, 17.59], [-2.2, 3.8, 19.31], [-2.2, 1.27, 21.35], [-4.39, 2.54, 23.39], [-2.2, 3.8, 25.11], [-2.2, 1.27, 28.12], [-4.39, 2.54, 29.84], [-4.44, 0.06, 31.81], [-2.15, 1.08, 33.42], [-4.41, 2.63, 35.39], [-6.58, 3.81, 7.06], [-4.39, 5.08, 8.76], [-6.59, -1.26, 10.83], [-6.59, 3.8, 12.86], [-4.39, 5.07, 14.58], [-6.59, -1.27, 17.59], [-4.39, -0.0, 19.31], [-4.39, 5.07, 21.35], [-6.59, -1.27, 23.39], [-4.39, -0.0, 25.11], [-4.39, 5.07, 28.12], [-6.59, -1.27, 29.84], [-6.61, 3.88, 31.86], [-3.15, 5.55, 34.37], [-4.47, -0.89, 37.09], [-10.98, -3.8, 7.06], [-8.78, -2.53, 8.76], [-10.98, -1.26, 10.83], [-10.98, -3.8, 12.86], [-8.79, -2.54, 14.58], [-10.98, -1.27, 17.59], [-8.79, -0.0, 19.31], [-8.79, -2.54, 21.35], [-10.98, -1.27, 23.39], [-8.79, -0.0, 25.11], [-8.79, -2.54, 28.12], [-0.0, 2.54, 29.84], [-10.97, 3.69, 31.83], [-6.32, 5.32, 34.46], [-10.24, -1.93, 35.03], [-2.19, 3.81, 7.06], [-10.98, 1.27, 8.76], [-2.19, 6.34, 10.83], [-2.2, 3.8, 12.86], [-0.0, 5.07, 14.58], [-2.2, 6.34, 17.59], [-0.0, 7.61, 19.31], [-0.0, 5.07, 21.35], [-2.2, 6.34, 23.39], [-0.0, 7.61, 25.11], [-10.98, 1.27, 28.12], [-2.2, 6.34, 29.84], [-2.21, 3.83, 31.95], [-10.14, 0.95, 34.27], [-0.5, 5.82, 36.99], [-6.48, 2.6, 50.54], [-5.15, -0.36, 50.24], [-4.3, 2.55, 48.92], [-6.04, 4.53, 48.86], [-7.04, 1.56, 48.0], [-2.41, 2.64, 47.02], [-4.24, 0.7, 47.02], [-5.19, 3.53, 46.03], [-7.89, 2.62, 45.04], [-6.07, 0.72, 45.03], [-3.32, 1.67, 44.06], [-6.07, 2.62, 43.08], [-4.24, 4.52, 43.07], [-5.12, -0.29, 42.03], [-4.27, 2.64, 41.15], [-6.03, 4.58, 41.06], [-7.06, 1.58, 40.1], [-2.44, 2.72, 39.32], [-4.24, 0.82, 39.21], [-5.09, 3.72, 38.3], [-2.59, 4.17, 36.81], [-2.82, 6.4, 50.54], [-1.49, 3.45, 50.24], [-0.64, 6.35, 48.92], [-2.38, 0.72, 48.86], [-3.37, 5.37, 48.0], [-9.73, 2.64, 47.02], [-0.58, 4.51, 47.02], [-1.53, -0.27, 46.03], [-4.23, -1.18, 45.04], [-2.41, 4.52, 45.03], [-10.64, 1.67, 44.06], [-2.41, 6.42, 43.08], [-0.58, 0.72, 43.07], [-1.5, 3.58, 42.08], [-0.48, 6.42, 41.18], [-2.41, 0.74, 41.15], [-2.9, 5.86, 39.83], [-9.68, 2.46, 39.12], [-0.55, 4.39, 39.14], [-1.98, 1.36, 36.96], [-10.14, -3.13, 37.36], [-10.14, -1.21, 50.54], [-8.81, 3.45, 50.24], [-7.96, -1.26, 48.92], [-9.7, 0.72, 48.86], [-10.7, -2.24, 48.0], [-6.07, -1.17, 47.02], [-7.9, 4.51, 47.02], [-8.85, -0.27, 46.03], [-0.57, 2.62, 45.04], [-9.73, -3.09, 45.03], [-6.98, -2.13, 44.06], [-9.73, -1.18, 43.08], [-7.9, 0.72, 43.07], [-8.81, 3.59, 42.05], [-7.94, -1.19, 41.11], [-9.76, 0.61, 41.07], [-10.76, -2.31, 39.94], [-6.18, -1.07, 39.14], [-7.98, 4.61, 39.21], [-8.74, -0.36, 37.64], [-6.11, 1.08, 37.09]], "relaxed_positions_A": [[-8.78, 0.0, 7.06], [-6.58, 1.27, 8.76], [-8.78, 2.54, 10.83], [-8.79, 0.0, 12.86], [-6.59, 1.27, 14.58], [-8.79, 2.54, 17.59], [-6.59, 3.8, 19.31], [-6.59, 1.27, 21.35], [-8.79, 2.54, 23.39], [-6.59, 3.8, 25.11], [-6.59, 1.27, 28.12], [-8.79, 2.54, 29.84], [-8.79, -0.04, 31.74], [-6.99, 0.76, 34.42], [-7.97, 2.99, 37.07], [-4.39, 0.0, 7.06], [-2.19, 1.27, 8.76], [-4.39, 2.54, 10.83], [-4.39, 0.0, 12.86], [-2.2, 1.27, 14.58], [-4.39, 2.54, 17.59], [-2.2, 3.8, 19.31], [-2.2, 1.27, 21.35], [-4.39, 2.54, 23.39], [-2.2, 3.8, 25.11], [-2.2, 1.27, 28.12], [-4.39, 2.54, 29.84], [-4.44, 0.02, 31.81], [-2.16, 1.09, 33.36], [-4.33, 2.64, 35.4], [-6.58, 3.81, 7.06], [-4.39, 5.08, 8.76], [-6.59, -1.26, 10.83], [-6.59, 3.8, 12.86], [-4.39, 5.07, 14.58], [-6.59, -1.27, 17.59], [-4.39, 0.0, 19.31], [-4.39, 5.07, 21.35], [-6.59, -1.27, 23.39], [-4.39, 0.0, 25.11], [-4.39, 5.07, 28.12], [-6.59, -1.27, 29.84], [-6.61, 3.87, 31.9], [-3.05, 5.53, 34.43], [-4.51, -0.89, 37.1], [-10.98, -3.8, 7.06], [-8.78, -2.53, 8.76], [-10.98, -1.26, 10.83], [-10.98, -3.8, 12.86], [-8.79, -2.54, 14.58], [-10.98, -1.27, 17.59], [-8.79, 0.0, 19.31], [-8.79, -2.54, 21.35], [-10.98, -1.27, 23.39], [-8.79, 0.0, 25.11], [-8.79, -2.54, 28.12], [0.0, 2.54, 29.84], [-10.95, 3.68, 31.83], [-6.23, 5.29, 34.46], [-10.29, -1.94, 35.03], [-2.19, 3.81, 7.06], [-10.98, 1.27, 8.76], [-2.19, 6.34, 10.83], [-2.2, 3.8, 12.86], [0.0, 5.07, 14.58], [-2.2, 6.34, 17.59], [0.0, 7.61, 19.31], [0.0, 5.07, 21.35], [-2.2, 6.34, 23.39], [0.0, 7.61, 25.11], [-10.98, 1.27, 28.12], [-2.2, 6.34, 29.84], [-2.19, 3.84, 32.03], [-10.11, 0.93, 34.26], [-0.51, 5.82, 37.02], [-6.48, 2.62, 50.55], [-5.15, -0.34, 50.25], [-4.3, 2.56, 48.93], [-6.04, 4.54, 48.86], [-7.04, 1.58, 48.01], [-2.41, 2.66, 47.03], [-4.24, 0.72, 47.03], [-5.19, 3.55, 46.03], [-7.9, 2.64, 45.05], [-6.07, 0.74, 45.04], [-3.32, 1.69, 44.06], [-6.07, 2.64, 43.08], [-4.24, 4.54, 43.08], [-5.14, -0.26, 42.06], [-4.27, 2.65, 41.17], [-6.04, 4.6, 41.1], [-7.05, 1.61, 40.12], [-2.43, 2.72, 39.33], [-4.21, 0.82, 39.2], [-5.08, 3.69, 38.32], [-2.56, 4.16, 36.86], [-2.82, 6.42, 50.55], [-1.49, 3.46, 50.25], [-0.64, 6.37, 48.93], [-2.38, 0.74, 48.86], [-3.38, 5.38, 48.01], [-9.73, 2.66, 47.03], [-0.58, 4.53, 47.03], [-1.53, -0.26, 46.03], [-4.23, -1.17, 45.05], [-2.41, 4.54, 45.04], [-10.65, 1.69, 44.06], [-2.41, 6.44, 43.08], [-0.58, 0.73, 43.08], [-1.5, 3.59, 42.12], [-0.51, 6.44, 41.13], [-2.41, 0.76, 41.17], [-3.01, 5.83, 39.91], [-9.68, 2.49, 39.09], [-0.6, 4.47, 39.17], [-1.95, 1.3, 37.01], [-10.12, -3.03, 37.41], [-10.15, -1.19, 50.55], [-8.81, 3.46, 50.25], [-7.96, -1.24, 48.93], [-9.71, 0.74, 48.86], [-10.7, -2.23, 48.01], [-6.07, -1.15, 47.03], [-7.9, 4.53, 47.03], [-8.86, -0.26, 46.03], [-0.57, 2.64, 45.05], [-9.73, -3.07, 45.04], [-6.98, -2.12, 44.06], [-9.73, -1.17, 43.08], [-7.9, 0.73, 43.08], [-8.82, 3.59, 42.06], [-7.94, -1.18, 41.13], [-9.75, 0.65, 41.08], [-10.74, -2.25, 39.97], [-6.18, -1.07, 39.17], [-7.94, 4.6, 39.22], [-8.8, -0.34, 37.66], [-6.11, 1.09, 37.14]], "largest_force_eV_per_A": 0.03}, "notes_on_the_results": {"warnings": ["Spin–orbit coupling may close or invert Bi₂Te₃'s gap, so its edges may be out by a few tenths of an eV.", "The joined cell has rearranged, moving an atom of Bi in Bi₂Te₃ by 2.6 Å and an atom of La in LaRh₂ by 2.0 Å, and another search could end elsewhere.", "The crystals have begun to react or mix, and the values include that. These atoms have lost at least half of their shortest bonds to their own crystal, and are bonded to the other: 1 La of LaRh₂ (from Rh to Te).", "The comparison with measurements had no search of the whole zone, and took every spin–orbit shift from r²SCAN, so it doesn't test how the edges of Bi₂Te₃ are found here."], "why_null": "Values of electron_barrier_eV, hole_barrier_eV, interface_dipole_eV and other_endings that aren't known to be sound are left out."}, "run_times": ["structure search with the learned potential PET-MAD and D3 (138 atoms): 337 s on 16 vCPUs (AMD EPYC).", "r²SCAN+rVV10 potentials and edges of a bulk crystal in our DFT code (5 atoms): 7 s on 16 vCPUs (AMD EPYC).", "HSE06 band edges of a bulk crystal in our DFT code (5 atoms): 10 s on 16 vCPUs (AMD EPYC).", "r²SCAN+rVV10 relaxation of a slab in our DFT code, 7 runs (63 to 138 atoms): 89 to 1,322 s each on 16 vCPUs (Intel Xeon).", "r²SCAN+rVV10 single point of a slab in our DFT code, 3 runs (138 atoms): 505 to 879 s each on 60 vCPUs (Intel Xeon).", "r²SCAN+rVV10 single point of a slab in our DFT code, 4 runs (63 to 75 atoms): 299 to 311 s each on 16 vCPUs (Intel Xeon).", "HSE06 band edges of Bi₂Te₃, at listed points and over the zone, in our DFT code (5 atoms): 14 s on 16 vCPUs (AMD EPYC).", "HSE06 band edges of Bi₂Te₃ over the zone, without and with spin–orbit coupling, each started from r²SCAN, in our DFT code (5 atoms): 174 s on 16 vCPUs (Intel Xeon)."]}